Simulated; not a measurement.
{"material": "P6₃/m Si₃N₄(10-10) on R-3m RbPrSe₂(0001)", "family": "junctions of semiconductors and insulators", "design": {"substrate": "RbPrSe2", "film": "Si3N4", "fit": 1}, "method": "One abrupt interface between two stoichiometric slabs in vacuum, at 0 K, with the film strained to the substrate. Indices are on the axes of each space group's standard setting. Each crystal was relaxed beforehand in r²SCAN+rVV10 in VASP. The learned potential PET-MAD ranked its faces and endings, and with D3 chose the arrangement, and but for magnetic metals and some other magnets set the film's thinning and inner displacements and each slab's far face, which DFT holds as they are. r²SCAN+rVV10 in our DFT code (PAW, 480 eV, dipole correction) relaxed up to 6 Å on each side of the interface, and the same atoms of each slab alone, for up to three pairs of endings. The values are those of the pair with the highest work of separation less the cost of its two cuts, which is the potential's less what the bare slabs gain in DFT. Band edges are those of the unstrained bulk crystals in HSE06, plus any spin–orbit shift from r²SCAN in VASP, lined up by the atoms' potentials in each slab's middle, and followed to the interface along any field there.", "check_against_measurements": {"summary": "The valence offsets were compared with published measurements on 103 pairs, whatever face was measured, and the conduction offsets on 40, many of them derived from measured gaps. They were 0.91 and 0.93 eV off (root mean square). Half of the valence offsets were within 0.38 eV, but 19 missed by over 1 eV, and the worst by 3.9 eV. Sorted afterwards, those with a face that is said to be made neutral by a partly filled plane, or with a warning of a field, did no better than predicting no change, and those with a gap of over 6 eV were about 1.2 eV off. The work and the dipole are unchecked. About a fifth of the library was added after this comparison: most of its magnets, ordered alloys and semimetals, every crystal of over 24 atoms, and those with Pr, Nd or a noble gas.", "properties": {"valence offset": {"bar": "missed, with a mean error in a change of 0.92 eV, against a bar of 0.35 and 1.76 for predicting no change", "least_change_taken_as_resolved": "0.95 eV"}, "conduction offset": {"bar": "missed, with a mean error in a change of 0.70 eV, against a bar of 0.35 and 1.42 for predicting no change", "least_change_taken_as_resolved": "0.95 eV"}}}, "warnings": ["The 4f electrons of Pr are held in the core, as for a trivalent atom, by pslibrary's PAW files with an added f projector that was set by agreement with VASP.", "In real RbPrSe₂, 4f levels can lie inside this gap, which may then be narrower, and neither code has them.", "Nothing tests how far the two crystals would react in time, or whether this interface could be grown. Other faces, endings or oxygen contents can give very different values."], "caution": "Some of these results are doubtful; see the notes after them.", "substrate": {"formula": "RbPrSe2", "space_group": "R-3m", "lattice_lengths_A": [4.378, 4.378, 23.768], "face": "(0001)", "cells_in_the_ending": 2, "outer_planes_before_relaxing": "Rb, Se₂ at 2.3 Å", "on_the_relaxed_bare_face": "each element's outermost atom lies at a depth of 0.0 Å for Rb, 2.0 Å for Se and 3.6 Å for Pr", "hse06_gap_eV": 2.51, "r2scan_rvv10_gap_without_spin_orbit_coupling_eV": 2.19, "spin_orbit_coupling_included": true, "bare_ionisation_energy_eV": 2.3, "bare_electron_affinity_eV": -0.22}, "film": {"formula": "Si3N4", "space_group": "P6_3/m", "lattice_lengths_A": [7.597, 7.597, 2.903], "face": "(10-10)", "cells_in_the_ending": 1, "outer_planes_before_relaxing": "Si, N₃ at 0.6 Å, Si at 1.1 Å, Si at 1.5 Å", "on_the_relaxed_bare_face": "each element's outermost atom lies at a depth of 0.0 Å for N and 0.5 Å for Si", "note": "The lattice lengths are the unstrained crystal's, and the bare levels the strained film's.", "hse06_gap_eV": 5.79, "r2scan_rvv10_gap_without_spin_orbit_coupling_eV": 4.97, "spin_orbit_coupling_included": false, "bare_ionisation_energy_eV": 8.18, "bare_electron_affinity_eV": 2.39}, "fit": "3 cells of Si₃N₄(10-10) on 4 of RbPrSe₂(0001), with [1-210] along [1-100], in 66.4 Å² and 174 atoms; the film is strained by +0.5% and −0.2% in the plane and +0.0% along its normal", "values": {"valence_offset_eV": -2.77, "conduction_offset_eV": 0.51, "work_of_separation_J_per_m2": 0.47, "shortest_distance_across_A": 2.77, "interface_dipole_eV": 3.11, "alignment": "straddling (type I), with the lower conduction edge in RbPrSe₂ and the higher valence edge in RbPrSe₂"}, "standard_errors": {}, "definitions": {"valence_offset_eV": "The film's valence edge less the substrate's.", "conduction_offset_eV": "The film's conduction edge less the substrate's.", "work_of_separation_J_per_m2": "The energy to part the interface into two relaxed slabs, with the film still strained.", "shortest_distance_across_A": "The shortest distance between an atom of the substrate and one of the film.", "interface_dipole_eV": "How far joining raises the film's levels against the substrate's, from where a common vacuum level puts them."}, "search": ["the learned potential PET-MAD, with D3's dispersion, relaxed 32 placings, and has a work of separation of 0.74 J/m² for this one", "RbPrSe₂(0001) is made neutral by a partly filled outer plane, and ends, before relaxing and in 2 cells of its face, in Rb, Se₂ at 2.3 Å", "Si₃N₄ ends, before relaxing and in one cell of its face, in Si, N₃ at 0.6 Å, Si at 1.1 Å, Si at 1.5 Å", "the potential has no spin, and was given La in place of Pr"], "other_endings": [], "bonding": "shortest distance across 2.77 Å (N–Rb, the film's atom first); contacts within 1.17 times their covalent radii and 0.7 Å of both atoms' shortest: N–Rb 9.0 per nm² at 2.77–3.40 Å", "structure": {"cell_A": [[-6.567, -3.791, 0.0], [4.378, -7.583, 0.0], [0.0, 0.0, 57.6]], "symbols": "Rb Se Se Pr Pr Se Se Rb Rb Se Se Pr Pr Se Se Rb Rb Se Se Pr Pr Se Se Rb Rb Se Se Pr Pr Se Se Rb Rb Se Se Pr Pr Se Se Rb Rb Se Se Pr Pr Se Se Rb Si N N N Si Si N N Si Si N N N Si Si N N N Si Si N N Si Si N N N Si Si N N N Si Si N N Si Si N N N Si Si N N N Si Si N N Si Si N N N Si Si N N N Si Si N N Si Si N N N Si Si N N N Si Si N N Si Si N N N Si Si N N N Si Si N N Si Si N N N Si Si N N N Si Si N N Si Si N N N Si Si N N N Si Si N N Si Si N N N Si", "substrate_atoms": 48, "positions_from_the_learned_potential_A": [[-2.22, -3.81, 7.05], [-4.38, -5.06, 9.11], [2.18, -8.85, 9.08], [0.02, -2.52, 10.71], [-0.02, -10.12, 10.74], [-2.19, -3.79, 12.37], [-6.57, -3.79, 12.37], [-2.19, -1.26, 14.71], [-4.38, -5.06, 14.71], [-4.38, -2.53, 17.05], [0.0, -2.53, 17.05], [-6.57, -3.79, 18.67], [-2.19, -3.79, 18.67], [-2.19, -1.26, 20.29], [-4.38, -5.06, 20.29], [0.0, -2.53, 22.63], [-4.38, -2.53, 22.63], [-2.21, -3.79, 24.86], [-2.17, -11.36, 24.88], [-4.39, -5.05, 26.6], [2.2, -8.84, 26.54], [-0.0, -2.54, 28.06], [0.03, -10.09, 28.18], [-2.01, -3.85, 30.35], [-0.03, -7.6, 7.05], [-2.19, -8.85, 9.11], [-0.01, -5.06, 9.08], [2.21, -6.31, 10.71], [-2.21, -6.33, 10.74], [0.0, -7.58, 12.37], [-4.38, -7.58, 12.37], [0.0, -5.06, 14.71], [-2.19, -8.85, 14.71], [-2.19, -6.32, 17.05], [2.19, -6.32, 17.05], [-4.38, -7.58, 18.67], [0.0, -7.58, 18.67], [0.0, -5.06, 20.29], [-2.19, -8.85, 20.29], [2.19, -6.32, 22.63], [-2.19, -6.32, 22.63], [-0.01, -7.6, 24.86], [-4.35, -7.56, 24.87], [-2.19, -8.86, 26.6], [0.02, -5.04, 26.49], [2.18, -6.31, 28.06], [-2.17, -6.3, 28.1], [0.05, -7.41, 30.35], [-4.31, -7.55, 50.36], [-0.1, -6.8, 50.55], [2.3, -5.41, 50.45], [-2.91, -6.74, 50.22], [-1.36, -7.53, 49.83], [0.96, -6.19, 49.49], [0.48, -4.78, 48.54], [-1.33, -7.51, 48.08], [-2.0, -6.22, 47.14], [0.59, -4.72, 46.8], [2.03, -5.57, 46.35], [-3.21, -6.91, 46.12], [-0.79, -5.52, 46.12], [-3.17, -8.57, 45.64], [-0.98, -5.63, 44.4], [-3.35, -8.68, 43.92], [-0.94, -7.3, 43.9], [0.39, -4.84, 43.7], [1.84, -5.69, 43.25], [-2.15, -7.99, 42.88], [-2.86, -6.71, 41.93], [1.99, -5.6, 41.52], [1.29, -4.32, 40.58], [-2.71, -6.62, 40.21], [-1.26, -7.47, 39.76], [0.08, -5.01, 39.56], [-4.08, -7.42, 39.54], [0.11, -6.68, 39.06], [-4.26, -7.53, 37.82], [-0.1, -6.8, 37.33], [2.34, -5.4, 37.36], [-2.92, -6.75, 36.99], [-1.45, -7.59, 36.6], [1.14, -6.09, 36.37], [0.43, -4.82, 35.45], [-1.31, -7.51, 34.78], [-1.52, -5.95, 33.82], [0.85, -4.58, 33.77], [2.46, -5.34, 33.59], [-2.84, -6.71, 32.84], [-0.36, -5.28, 32.89], [-2.66, -8.29, 33.42], [-2.85, -10.08, 50.36], [-3.02, -1.75, 50.55], [-0.61, -0.36, 50.45], [-1.45, -9.27, 50.22], [-4.28, -2.48, 49.83], [-1.96, -1.14, 49.49], [1.94, -7.31, 48.54], [-4.25, -2.46, 48.08], [-0.54, -8.75, 47.14], [2.05, -7.25, 46.8], [-0.88, -0.52, 46.35], [-1.75, -9.44, 46.12], [0.67, -8.05, 46.12], [-6.09, -3.52, 45.64], [0.48, -8.16, 44.4], [-6.27, -3.62, 43.92], [-3.86, -2.24, 43.9], [1.85, -7.37, 43.7], [-1.07, -0.63, 43.25], [-5.07, -2.94, 42.88], [-1.4, -9.24, 41.93], [-0.93, -0.54, 41.52], [2.75, -6.84, 40.58], [-1.25, -9.15, 40.21], [-4.18, -2.42, 39.76], [1.54, -7.54, 39.56], [-2.62, -9.95, 39.54], [-2.8, -1.62, 39.06], [-2.8, -10.06, 37.82], [-3.02, -1.75, 37.33], [-0.57, -0.34, 37.37], [-1.46, -9.28, 36.99], [-4.37, -2.54, 36.6], [-1.78, -1.04, 36.38], [1.91, -7.34, 35.47], [-4.23, -2.45, 34.79], [-0.07, -8.48, 33.85], [2.32, -7.1, 33.79], [-0.46, -0.28, 33.59], [-1.37, -9.23, 32.85], [1.1, -7.81, 32.95], [-5.59, -3.24, 33.39], [-5.77, -5.02, 50.36], [-1.56, -4.28, 50.55], [0.85, -2.89, 50.45], [-4.36, -4.21, 50.22], [-2.82, -5.0, 49.83], [-0.5, -3.66, 49.49], [-0.98, -2.26, 48.54], [-2.79, -4.99, 48.08], [-3.46, -3.69, 47.14], [-0.87, -2.2, 46.8], [0.58, -3.04, 46.35], [-4.67, -4.38, 46.12], [-2.25, -2.99, 46.12], [-4.63, -6.05, 45.64], [-2.43, -3.11, 44.4], [-4.81, -6.15, 43.92], [-2.4, -4.77, 43.9], [-1.06, -2.31, 43.7], [0.38, -3.16, 43.25], [-3.61, -5.47, 42.88], [-4.31, -4.19, 41.93], [0.53, -3.07, 41.52], [-0.17, -1.79, 40.58], [-4.17, -4.09, 40.21], [-2.72, -4.94, 39.76], [-1.38, -2.49, 39.56], [-5.54, -4.89, 39.54], [-1.35, -4.15, 39.06], [-5.72, -5.0, 37.82], [-1.56, -4.28, 37.33], [0.89, -2.87, 37.36], [-4.38, -4.23, 36.99], [-2.91, -5.06, 36.6], [-0.32, -3.57, 36.37], [-1.01, -2.28, 35.47], [-2.77, -4.99, 34.78], [-2.99, -3.42, 33.85], [-0.6, -2.04, 33.79], [1.0, -2.81, 33.59], [-4.29, -4.18, 32.85], [-1.82, -2.75, 32.95], [-4.12, -5.77, 33.42]], "relaxed_positions_A": [[-2.22, -3.81, 7.05], [-4.38, -5.06, 9.11], [2.18, -8.85, 9.08], [0.02, -2.52, 10.71], [-0.02, -10.12, 10.74], [-2.19, -3.79, 12.37], [-6.57, -3.79, 12.37], [-2.19, -1.26, 14.71], [-4.38, -5.06, 14.71], [-4.38, -2.53, 17.05], [0.0, -2.53, 17.05], [-6.57, -3.79, 18.67], [-2.19, -3.79, 18.67], [-2.19, -1.26, 20.29], [-4.38, -5.06, 20.29], [0.0, -2.53, 22.63], [-4.38, -2.53, 22.63], [-2.2, -3.77, 24.98], [-2.19, -11.37, 24.97], [-4.38, -5.07, 26.61], [2.22, -8.83, 26.63], [0.03, -2.52, 28.2], [-0.02, -10.12, 28.26], [-2.08, -3.87, 30.33], [-0.03, -7.6, 7.05], [-2.19, -8.85, 9.11], [-0.01, -5.06, 9.08], [2.21, -6.31, 10.71], [-2.21, -6.33, 10.74], [0.0, -7.58, 12.37], [-4.38, -7.58, 12.37], [0.0, -5.06, 14.71], [-2.19, -8.85, 14.71], [-2.19, -6.32, 17.05], [2.19, -6.32, 17.05], [-4.38, -7.58, 18.67], [0.0, -7.58, 18.67], [0.0, -5.06, 20.29], [-2.19, -8.85, 20.29], [2.19, -6.32, 22.63], [-2.19, -6.32, 22.63], [0.01, -7.6, 24.98], [-4.37, -7.58, 24.95], [-2.2, -8.85, 26.61], [0.02, -5.04, 26.6], [2.21, -6.3, 28.2], [-2.19, -6.32, 28.14], [-0.01, -7.45, 30.33], [-4.23, -7.5, 50.28], [-0.02, -6.75, 50.47], [2.39, -5.36, 50.38], [-2.82, -6.69, 50.14], [-1.28, -7.48, 49.75], [1.05, -6.14, 49.42], [0.56, -4.74, 48.46], [-1.25, -7.46, 48.0], [-1.92, -6.17, 47.07], [0.67, -4.67, 46.72], [2.12, -5.52, 46.28], [-3.13, -6.86, 46.05], [-0.71, -5.47, 46.05], [-3.09, -8.52, 45.56], [-0.89, -5.58, 44.32], [-3.27, -8.63, 43.85], [-0.86, -7.25, 43.83], [0.48, -4.79, 43.62], [1.93, -5.64, 43.17], [-2.07, -7.94, 42.8], [-2.77, -6.66, 41.86], [2.08, -5.55, 41.45], [1.37, -4.27, 40.5], [-2.62, -6.57, 40.13], [-1.18, -7.42, 39.68], [0.16, -4.96, 39.48], [-4.0, -7.37, 39.46], [0.2, -6.63, 38.98], [-4.18, -7.48, 37.75], [-0.0, -6.75, 37.24], [2.42, -5.35, 37.3], [-2.82, -6.7, 36.98], [-1.38, -7.55, 36.54], [1.23, -6.04, 36.26], [0.53, -4.76, 35.34], [-1.32, -7.53, 34.74], [-1.62, -6.0, 33.77], [0.78, -4.62, 33.61], [2.35, -5.4, 33.37], [-2.91, -6.75, 32.79], [-0.47, -5.34, 32.83], [-2.77, -8.36, 33.26], [-2.77, -10.03, 50.28], [-2.94, -1.7, 50.47], [-0.53, -0.31, 50.38], [-1.36, -9.22, 50.14], [-4.2, -2.43, 49.75], [-1.87, -1.09, 49.42], [2.02, -7.26, 48.46], [-4.16, -2.41, 48.0], [-0.46, -8.7, 47.07], [2.13, -7.2, 46.72], [-0.8, -0.47, 46.28], [-1.67, -9.39, 46.05], [0.75, -8.0, 46.05], [-6.01, -3.47, 45.56], [0.57, -8.11, 44.32], [-6.18, -3.57, 43.85], [-3.77, -2.19, 43.83], [1.94, -7.32, 43.62], [-0.99, -0.58, 43.17], [-4.99, -2.89, 42.8], [-1.31, -9.19, 41.86], [-0.84, -0.49, 41.45], [2.83, -6.8, 40.5], [-1.16, -9.1, 40.13], [-4.1, -2.37, 39.68], [1.62, -7.49, 39.48], [-2.54, -9.9, 39.46], [-2.72, -1.57, 38.98], [-2.72, -10.01, 37.75], [-2.9, -1.68, 37.28], [-0.5, -0.3, 37.31], [-1.36, -9.22, 36.99], [-4.26, -2.47, 36.56], [-1.69, -0.98, 36.26], [2.04, -7.26, 35.35], [-4.03, -2.34, 34.86], [-0.15, -8.59, 33.83], [2.24, -7.16, 33.61], [-0.6, -0.36, 33.23], [-1.44, -9.3, 32.81], [0.95, -7.86, 32.89], [-5.86, -3.39, 32.49], [-5.69, -4.97, 50.28], [-1.48, -4.23, 50.47], [0.93, -2.84, 50.38], [-4.28, -4.16, 50.14], [-2.74, -4.96, 49.75], [-0.41, -3.61, 49.42], [-0.9, -2.21, 48.46], [-2.71, -4.94, 48.0], [-3.38, -3.64, 47.07], [-0.79, -2.15, 46.72], [0.66, -2.99, 46.28], [-4.59, -4.33, 46.05], [-2.17, -2.94, 46.05], [-4.55, -6.0, 45.56], [-2.35, -3.06, 44.32], [-4.72, -6.1, 43.85], [-2.32, -4.72, 43.83], [-0.98, -2.26, 43.62], [0.47, -3.11, 43.17], [-3.53, -5.42, 42.8], [-4.23, -4.14, 41.86], [0.62, -3.02, 41.45], [-0.09, -1.74, 40.5], [-4.08, -4.04, 40.13], [-2.64, -4.89, 39.68], [-1.3, -2.44, 39.48], [-5.46, -4.84, 39.46], [-1.26, -4.1, 38.98], [-5.63, -4.95, 37.75], [-1.46, -4.22, 37.24], [0.96, -2.83, 37.3], [-4.28, -4.16, 36.99], [-2.84, -5.01, 36.54], [-0.23, -3.51, 36.26], [-0.88, -2.2, 35.35], [-2.8, -4.98, 34.74], [-3.13, -3.43, 33.83], [-0.7, -2.08, 33.62], [0.89, -2.86, 33.37], [-4.39, -4.2, 32.81], [-1.94, -2.84, 32.9], [-4.24, -5.82, 33.26]], "largest_force_eV_per_A": 0.213}, "notes_on_the_results": {"warnings": ["RbPrSe₂'s bare levels, and so the dipole, are those of its partly filled plane, and may be far from a real surface's. So may the line-up, where the crystals hardly bond.", "Alone, the slab of Si₃N₄ has states deep in its gap, as a face that isn't fully reconstructed does. Its bare levels, the dipole and the work may therefore be far from a real surface's, and so may the line-up where the crystals hardly bond.", "The joined cell has next to no gap in r²SCAN, so the offsets depend on how the states there are filled."]}, "run_times": ["structure search with the learned potential PET-MAD and D3 (174 atoms): 481 s on 16 vCPUs (AMD EPYC).", "r²SCAN+rVV10 potentials and edges of a bulk crystal in our DFT code, 2 runs (4 to 14 atoms): 6 to 7 s each on 16 vCPUs (AMD EPYC).", "HSE06 band edges of a bulk crystal in our DFT code (4 atoms): 21 s on 16 vCPUs (AMD EPYC).", "HSE06 band edges of a bulk crystal in our DFT code (14 atoms): 12 s on 16 vCPUs (AMD EPYC).", "r²SCAN+rVV10 relaxation of a slab in our DFT code, 3 runs (48 to 174 atoms): 46 to 628 s each on 16 vCPUs (AMD EPYC).", "r²SCAN+rVV10 single point of a slab in our DFT code, 3 runs (48 to 174 atoms): 60 to 323 s each on 16 vCPUs (AMD EPYC, Intel Xeon)."]}